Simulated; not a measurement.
{"property": "wetting of a surface by a metal: the energies of its first pseudomorphic layers", "metal": "Ru", "substrate": "Pd(111)", "series": ["Whole layers on Pd(111), by the metal", "Whole layers of Ru, by the substrate"], "slab": "The slab was cut from the bulk crystal, and its lowest 2 atoms are held. Its cell has 8 atoms.", "method": "Plane-wave PAW DFT, with a dipole correction, a 17×17 k-mesh and 0.15 eV of Gaussian smearing, from which the energies are extrapolated to none. r²SCAN+rVV10 (cutoff 450 eV) chose the structures. PBEsol (420 eV), rev-vdW-DF2 (420 eV) and RPBE (420 eV) relaxed those again wherever they give a value, with no wider search. Each of these has its own lattice constant. In the DFT code each final energy had a search for lower electronic states with collinear spins, which doesn't try every magnetic order. There is no spin–orbit, zero-point or thermal term, and no vibrations were calculated. The free atom is in each method's lowest state, which needn't be the real atom's.", "search": "Each layer has one atom in the face's smallest cell. It was relaxed from each deep hollow of the best stack so far. The stacks of two and three were also built whole on the clean slab, with each layer in either of its two deepest places, and relaxed. Each method then relaxed the best again from a shifted start with no symmetry, while the other places may be saddles. The buried layer began as the first, with its atom and the substrate's top one swapped. The face's smallest cell allows nothing with a longer period, such as a slightly denser or looser layer, a dislocation, a ripple, or an alloy or antiferromagnetic order within a layer, any of which could lie lower. The clean face is unreconstructed too, which favours wetting where the real one reconstructs.", "definitions": "A layer's energy is the best stack's with it less the best without it, for each atom, over the unstrained bulk metal. If the first is negative, a whole layer is lower than large islands on this bare surface, so the metal wets it in equilibrium. If it's positive, this pseudomorphic layer alone doesn't wet.", "known_errors": "This method missed our own mark against measurements. In r²SCAN+rVV10 the first layer's sign gave the observed growth in 29 of 35 pairs, and wrongly said 'wets' in 1 and 'does not wet' in 5, while guessing that metals alone are wetted gets 29. Most of the latter misses are cobalt's. Real growth needn't be in equilibrium, and no nitride or carbide was among those pairs. On twelve of their own faces, metals' layers, which should be zero, were within 0.04 eV of it (about 1% of their cohesive energies). The smallest cell can hold a layer that isn't stable. ", "doubts": ["Some of these results are doubtful; see the notes after them."], "layers'_energies_over_the_bulk_metal_eV": {"layer 1": {"r²SCAN+rVV10": 0.95, "PBEsol": 0.89, "rev-vdW-DF2": 0.9, "RPBE": 0.97}, "layer 2": {"r²SCAN+rVV10": -0.24, "PBEsol": -0.26, "rev-vdW-DF2": -0.25, "RPBE": -0.27}, "layer 3": {"r²SCAN+rVV10": -0.03, "PBEsol": -0.03, "rev-vdW-DF2": -0.03, "RPBE": 0.0}}, "agreement_on_the_sign": {"layer 1": "all 4 methods agree", "layer 2": "all 4 methods agree", "layer 3": "too close to tell, as a value is within 0.04 eV of zero"}, "first_layer's_change_of_the_surface_energy_J_per_m2": {"r²SCAN+rVV10": 2.31, "PBEsol": 2.19, "rev-vdW-DF2": 2.17, "RPBE": 2.26}, "first_layer's_binding_against_free_atoms_eV": {"r²SCAN+rVV10": 5.72, "PBEsol": 6.88, "rev-vdW-DF2": 6.26, "RPBE": 5.01}, "first_layer_buried_under_the_substrate's_top_layer_over_lying_on_it_eV": {"r²SCAN+rVV10": -0.52, "PBEsol": -0.58, "rev-vdW-DF2": -0.57, "RPBE": -0.59}, "free_atom's_unpaired_electrons": {"r²SCAN+rVV10": 4.0, "PBEsol": 4.0, "rev-vdW-DF2": 4.0, "RPBE": 4.0}, "bulk_metal_cohesive_energy_eV": {"r²SCAN+rVV10": 6.67, "PBEsol": 7.77, "rev-vdW-DF2": 7.16, "RPBE": 5.98}, "in_r²SCAN+rVV10": {"surface_cell_ang": [[2.751, 0.0], [1.375, 2.382]], "bulk_metal": "hcp, with a = 2.697 Å and c = 4.253 Å", "principal_strains_of_the_layers_percent": {"against its own hcp (0001)": [2.0, 2.0]}, "clean_slab": {"work_function_eV": 5.26}, "with 1 layer": {"neighbours_beneath_from_the_first_layer_up": ["3 Pd at 2.68 Å, and straight above Pd at a depth of 6.69 Å"], "top_layer's_other_places_over_this_one_eV": {"3 Pd at 2.69 Å, and straight above Pd at a depth of 4.46 Å": 0.01}, "bader_charges_from_the_first_layer_up_e": [0.08], "Hirshfeld_moments_from_the_first_layer_up_muB": [-1.55], "top_layer's_d_band_centre_within_-10_to_8_eV_of_the_Fermi_level_eV": -1.25, "work_function_eV": 5.27, "atoms_ang": ["Pd 1.376 0.794 2.000", "Pd 2.751 1.588 4.246", "Pd 0.001 0.000 6.486", "Pd 1.376 0.794 8.735", "Pd 2.752 1.587 10.985", "Pd 0.002 -0.001 13.236", "Pd 1.378 0.793 15.496", "Pd 2.754 1.586 17.767", "Ru 4.130 2.380 19.926"]}, "with 2 layers": {"neighbours_beneath_from_the_first_layer_up": ["3 Pd at 2.71 Å, and straight above Pd at a depth of 6.73 Å", "3 Ru at 2.53 Å, and straight above Pd at a depth of 4.17 Å"], "top_layer's_other_places_over_this_one_eV": {"3 Ru at 2.54 Å, and straight above Pd at a depth of 6.49 Å": 0.01}, "bader_charges_from_the_first_layer_up_e": [0.15, -0.04], "Hirshfeld_moments_from_the_first_layer_up_muB": [0.08, 0.03], "top_layer's_d_band_centre_within_-10_to_8_eV_of_the_Fermi_level_eV": -1.68, "work_function_eV": 4.96, "atoms_ang": ["Pd 1.376 0.794 2.000", "Pd 2.751 1.588 4.246", "Pd -0.002 0.001 6.486", "Pd 1.372 0.796 8.735", "Pd 2.746 1.590 10.984", "Pd -0.006 0.003 13.235", "Pd 1.368 0.798 15.495", "Pd 2.742 1.593 17.767", "Ru 4.117 2.387 19.960", "Ru 6.868 3.976 21.932"]}, "with 3 layers": {"neighbours_beneath_from_the_first_layer_up": ["3 Pd at 2.71 Å, and straight above Pd at a depth of 6.73 Å", "3 Ru at 2.59 Å, and straight above Pd at a depth of 4.24 Å", "3 Ru at 2.57 Å, and straight above Ru at a depth of 4.07 Å"], "top_layer's_other_places_over_this_one_eV": {"3 Ru at 2.61 Å, and straight above Pd at a depth of 8.62 Å": 0.32}, "bader_charges_from_the_first_layer_up_e": [0.08, 0.1, -0.07], "Hirshfeld_moments_from_the_first_layer_up_muB": [0.03, -0.01, 0.0], "top_layer's_d_band_centre_within_-10_to_8_eV_of_the_Fermi_level_eV": -1.51, "work_function_eV": 5.06, "atoms_ang": ["Pd 1.376 0.794 2.000", "Pd 2.751 1.588 4.246", "Pd 0.002 0.000 6.486", "Pd 1.378 0.794 8.735", "Pd 2.754 1.588 10.984", "Pd 0.004 0.000 13.236", "Pd 1.380 0.794 15.497", "Pd 2.756 1.588 17.770", "Ru 4.132 2.382 19.963", "Ru 6.883 3.970 22.012", "Ru 8.259 4.764 24.032"]}, "with the buried layer": {"top_atoms_ang": ["Pd -0.005 0.003 13.250", "Pd 1.370 0.797 15.522", "Ru 2.745 1.592 17.697", "Pd 4.120 2.386 19.886"]}}, "notes_on_the_results": {"doubts": ["The program questioned the state or energy of the stack of 2 in r²SCAN+rVV10 (unconfirmed_state), the stack of 2 in RPBE (unconfirmed_state) and the stack of 3 in r²SCAN+rVV10 (unconfirmed_state).", "The clean slab is magnetic in r²SCAN+rVV10 and RPBE, which may be an artefact, and the energies there include whatever of that magnetism the metal quenches."]}, "run_times": ["r²SCAN+rVV10 relaxation of a bulk metal in the DFT code, 2 runs (1 to 2 atoms): 9 to 12 s each on 8 vCPUs (AMD EPYC).", "r²SCAN+rVV10 relaxation of a clean slab (8 atoms): 162 s on 16 vCPUs (AMD EPYC).", "r²SCAN+rVV10 relaxation of whole layers, with the search for lower states, in the DFT code, 20 runs (9 to 11 atoms): 394 to 1,605 s each on 8 vCPUs (AMD EPYC, AMD EPYC 9755, Intel Xeon).", "r²SCAN+rVV10 relaxation of whole layers from a shifted start, with no symmetry, in the DFT code, 8 runs (9 to 11 atoms): 92 to 717 s each on 8 vCPUs (AMD EPYC, Intel Xeon).", "PBEsol relaxation of a bulk metal in the DFT code, 2 runs (1 to 2 atoms): 7 to 8 s each on 8 vCPUs (AMD EPYC).", "PBEsol relaxation of a clean slab (8 atoms): 14 s on 16 vCPUs (AMD EPYC).", "PBEsol relaxation of whole layers, with the search for lower states, in the DFT code, 4 runs (9 to 11 atoms): 150 to 196 s each on 8 vCPUs (AMD EPYC).", "PBEsol relaxation of whole layers from a shifted start, with no symmetry, in the DFT code, 4 runs (9 to 11 atoms): 54 to 110 s each on 8 vCPUs (AMD EPYC).", "rev-vdW-DF2 relaxation of a bulk metal in the DFT code, 2 runs (1 to 2 atoms): 9 s each on 8 vCPUs (AMD EPYC).", "rev-vdW-DF2 relaxation of a clean slab (8 atoms): 10 s on 16 vCPUs (AMD EPYC).", "rev-vdW-DF2 relaxation of whole layers, with the search for lower states, in the DFT code, 4 runs (9 to 11 atoms): 180 to 266 s each on 8 vCPUs (AMD EPYC).", "rev-vdW-DF2 relaxation of whole layers from a shifted start, with no symmetry, in the DFT code, 4 runs (9 to 11 atoms): 106 to 258 s each on 8 vCPUs (AMD EPYC).", "RPBE relaxation of a bulk metal in the DFT code, 2 runs (1 to 2 atoms): 8 to 12 s each on 8 vCPUs (AMD EPYC).", "RPBE relaxation of a clean slab (8 atoms): 8 s on 16 vCPUs (AMD EPYC).", "RPBE relaxation of whole layers, with the search for lower states, in the DFT code, 4 runs (9 to 11 atoms): 166 to 220 s each on 8 vCPUs (AMD EPYC).", "RPBE relaxation of whole layers from a shifted start, with no symmetry, in the DFT code, 4 runs (9 to 11 atoms): 74 to 185 s each on 8 vCPUs (AMD EPYC).", "r²SCAN+rVV10 single point of a clean slab, with the search for lower states, in the DFT code (8 atoms): 124 s on 16 vCPUs (AMD EPYC).", "r²SCAN+rVV10 states of a free atom in the DFT code (1 atoms): 40 s on 8 vCPUs (AMD EPYC).", "PBEsol single point of a clean slab, with the search for lower states, in the DFT code (8 atoms): 56 s on 16 vCPUs (AMD EPYC).", "PBEsol states of a free atom in the DFT code (1 atoms): 14 s on 8 vCPUs (AMD EPYC).", "rev-vdW-DF2 single point of a clean slab, with the search for lower states, in the DFT code (8 atoms): 54 s on 16 vCPUs (AMD EPYC).", "rev-vdW-DF2 states of a free atom in the DFT code (1 atoms): 24 s on 8 vCPUs (AMD EPYC).", "RPBE single point of a clean slab, with the search for lower states, in the DFT code (8 atoms): 65 s on 16 vCPUs (AMD EPYC).", "RPBE states of a free atom in the DFT code (1 atoms): 16 s on 8 vCPUs (AMD EPYC)."]}